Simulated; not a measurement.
{"formula": "La2InN3", "space_group": "C2/c", "property": "elastic stiffness", "method": {"name": "r²SCAN, from the stresses under strains of about 1% with the atoms relaxed, at 0 K", "program": "dft", "known_error": "In our tests of r²SCAN on semiconductors and insulators without moments, the bulk modulus was typically 6% from the measured one (167 crystals), and the shear modulus 4%, mostly too high (57)."}, "notes": ["The constants are the independent ones, in Voigt's notation, with x along a and y in the plane of a and b.", "The first three moduli are a polycrystal's, as Hill's means of Reuss's and Voigt's bounds, and they give the sound speeds and the Debye temperature. The hydrostatic bulk modulus is a single crystal's, in the limit of zero pressure. The minimum conductivity is Cahill's estimate of what vibrations alone would carry in the same solid fully disordered, at high temperature, and isn't the crystal's.", "An elastically stable crystal can still have unstable vibrations.", "The remaining notes are on the crystal's structure and ground state.", "The gap in r²SCAN is typically 20 to 30% too narrow, by our tests."], "values": {"bulk_modulus_GPa": 95.3, "shear_modulus_GPa": 47.6, "young_modulus_GPa": 122, "poisson_ratio": 0.29, "elastically_stable": true, "elastic_constants_GPa": {"C11": 112, "C12": 75.5, "C13": 64.3, "C22": 218, "C23": 66.9, "C33": 148, "C44": 58.3, "C55": 57.5, "C66": 48.2, "C15": -6.2, "C25": -9.7, "C35": 20.2, "C46": -9.5}, "density_g_per_cm3": 6.92, "hydrostatic_bulk_modulus_GPa": 91.6, "bulk_modulus_bounds_GPa": [91.6, 99.0], "shear_modulus_bounds_GPa": [44.3, 50.9], "universal_anisotropy_index": 0.82, "bulk_over_shear_modulus": 2.0, "young_moduli_along_x_y_z_GPa": [70.5, 160, 97.3], "linear_compressibilities_along_x_y_z_per_TPa": [5.88, 1.43, 3.61], "longitudinal_sound_speed_km_per_s": 4.79, "transverse_sound_speed_km_per_s": 2.62, "mean_sound_speed_km_per_s": 2.93, "debye_temperature_K": 336, "minimum_lattice_thermal_conductivity_W_per_m_K": 0.83}, "structure": {"cell": {"a": 5.991, "b": 11.255, "c": 12.42, "beta": 94.38}, "sites": [["La", "8f", 0.2175, 0.1112, 0.4254], ["La", "8f", 0.2311, 0.2064, 0.8561], ["In", "8f", 0.2189, 0.497, 0.3391], ["N", "4e", 0, 0.6227, 0.25], ["N", "4e", 0, 0.9662, 0.25], ["N", "8f", 0.148, 0.3155, 0.3845], ["N", "8f", 0.1854, 0.1073, 0.023]], "relaxed_in": "r²SCAN", "starting_structure": "a guess, made by putting other elements into another crystal's structure, and relaxing or resizing it with learned potentials"}, "ground_state": {"method": "r²SCAN", "program": "dft", "energy_above_hull_meV_per_atom": 40, "magnetic_order": "none"}, "run_times": {"this_property": ["r²SCAN relaxation in a fixed cell for the elastic constants, 9 runs (24 atoms, 50 k-points): from 15 s (5 steps) to 66 s (6 steps) on 16 vCPUs, summing to 5.1 min."]}}